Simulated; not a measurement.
{"step": "SiN* → N* + Si*", "face": "NiSi(111)", "method": "r²SCAN+rVV10 single points in two plane-wave PAW programs, our DFT code and VASP 6.6.1 (at 600 eV, mostly on its GW or hard potentials, with real-space projectors and from a rough start in RPBE), on a saddle and the minima on its two sides, as rev-vdW-DF2 made them from a learned potential's path. They share the slab of 90 atoms, the k-mesh and the smearing. Both values are without spin, so that they can be compared. rev-vdW-DF2 found no moment at the saddle, though r²SCAN may have a lower, magnetic state. The minima needn't be the lowest states of the reactants and products, and a star marks what is adsorbed. This tests the programs, and says nothing of the functional's own error.", "bonded": {"before": "N to 1 Ni and 2 Si; Si to 2 Ni and 3 Si", "top": "N to 2 Si; Si to 2 Ni and 3 Si", "after": "N to 3 Si; Si to 3 Ni and 3 Si"}, "top_above_the_minimum_before_it_eV": {"our DFT code": 0.896, "VASP": 0.893, "difference": "0.003 eV, 0.3% of their mean size"}, "top_above_the_minimum_after_it_eV": {"our DFT code": 1.53, "VASP": 1.53, "difference": "0.000 eV, 0.0% of their mean size"}, "run_times": ["r²SCAN+rVV10 single point on a slab in our DFT code, with a search for lower electronic states, 3 runs (92 atoms): 105 to 430 s each on 16 vCPUs (AMD EPYC, Intel Xeon)."]}